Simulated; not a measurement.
{"property": "local vibrational modes of a defect", "host": "α-quartz SiO₂", "formula": "SiO2", "defect": "C on a site of O paired with an interstitial H", "symbol": "C_O–H_i", "charge": "0", "space_group_of_the_host": "P3_221", "series": ["Local modes of an interstitial H paired with another defect, in α-quartz SiO₂", "Local modes of C_O–H_i in α-quartz SiO₂, by charge", "Local modes of C_O–H_i(0) across hosts"], "method": "Every value is calculated by DFT, and not measured, in the plane-wave PAW program VASP 6.6.1, and is in the meta-GGA r²SCAN unless it's under another method's name. The cell has 72 sites, on the lattice of r²SCAN in our DFT code, with one mean-value k-point, a cutoff of 500 eV and the PAW files C_GW_new, H_GW, O_GW_new and Si. Each run began with a rough one in PBEsol. The form and spin that it starts from were the lowest at this charge in HSE06, in a search of many sites, shapes and spins in our DFT code, on an earlier build, in which this charge is stable for some Fermi levels. That leaves out states whose carrier spreads into the host's bands. Such a search misses a lower form in about 4% of cases. r²SCAN relaxed that start, and moved each light atom (H#2 and C#1) by ±0.02 Å along three axes. The other force constants began as the perfect supercell's in r²SCAN, with guessed springs for new bonds. Those that a local mode needs were then calculated, by further moves along it, until at least 95% of it lay along calculated moves. That analysis is by our own code. To compare methods, the screened hybrid HSE06 and the GGAs PBEsol and RPBE were each set to relax the defect in that cell, and to move it there along the highest of those modes, up to three (only the highest of a degenerate set), allowing for a small change in their shape. All keep that one lattice. Each method's own would change its values. A stretch's anharmonic levels solve Schrödinger's equation on r²SCAN's curve along that mode alone. That leaves out its coupling to bends, rotation and the neighbours' own motion, which matters most for H between two atoms or in a strong hydrogen bond. There is no dispersion term, spin–orbit coupling, temperature or zero-point expansion of the lattice.", "lab_check": "For modes of H, r²SCAN passed a check against 43 measured lines, mostly stretches, in Si, Ge, III–V and II–VI compounds and oxides. Taking the anharmonic fundamental where one is given, it was 3.3% off on average and 12% at worst, and its changes between defects in one host were 15% off, with the right sign in all 61 that were over 3%. Ten of those stretches have only a harmonic value, which was 5% too high on average. With the same anharmonic shifts, HSE06 was about 4% off (mostly too high), PBEsol 6% (mostly too low) and RPBE 3%. For modes of heavier atoms, r²SCAN passed a check against 45 measured lines in semiconductors, with none in an oxide. It found no mode for one. Its harmonic values of the rest were 2.0% off on average and 9% at worst, and its changes between defects in one host were 8% off, with the right sign in 269 of the 270 that were over 3%. HSE06 was about 2% off, and PBEsol and RPBE 3 to 4% too low. Over both H and heavier atoms, 45 isotope shifts were 4.6% off. Most of the measured lines were read in abstracts, reviews and tables, and no mode in a gap of the host's bands was among them.", "known_error": "In 95 defects in oxides, nitrides and other crystals with wide gaps, a cell of about twice this size changed local modes by 0.5% on average and 2.6% at most, but for one that relaxed otherwise. A 2×2×2 k-mesh changed those of about 120 defects by 0.2% on average and 3% at most. Harder PAW files at 950 eV changed 115 defects' modes by 0.5% on average and 7% at most. Moving every atom changed three defects' by at most 0.2%. A mode near a band's edge can count as local in one cell and not in another, and one can be missed if it's weakly localised, above all in a gap, or if it lies mostly on a displaced neighbour. Under 1,000 cm⁻¹ HSE06's values, which come from its forces, are now and then rough. ", "definitions": "A local mode here lies outside the perfect crystal's phonon bands (over 1% above their top, or in a gap and 2.5% clear of them), and has at least 30% of its kinetic energy on the light atoms and their neighbours. The defect's other atoms may have modes of their own, which are given apart, and only where they were calculated and lie over 2% above the bands. The point group is that of the atoms within about 3 Å of the defect, to 0.05 Å. Modes that it makes degenerate are given as one, at their mean, since the cell's shape and its k-points can split them, and can lower the point group too. Wavenumbers are harmonic unless they're called anharmonic, and are for each element's commonest isotope. Whether a mode shows in infrared absorption or Raman scattering isn't calculated. A light atom's force constants and own wavenumbers are with every other atom held, along its three principal axes, and aren't lines of a spectrum. Its quartiles are those of the wavenumbers among which its kinetic energy along that axis is shared once all atoms move. Inside the host's bands these are rough, since they rest mostly on the perfect crystal's force constants, and are no sharp lines. A small v is a vacancy.", "structure_in_r²SCAN": {"shape": "One C lies on a 2-fold site of O, with 1 H at 1.09 Å and 2 Si at 1.80 Å. One H lies between the sites, with 1 C at 1.09 Å, 4 O at 2.37 to 2.77 Å and 3 Si at 2.45 to 2.77 Å. Those two atoms are 1.09 Å apart.", "point_group": "C1", "atoms_Å": {"C#1": "0.000 0.000 0.000", "H#2": "0.303 1.004 -0.282", "Si#3": "-1.602 -0.480 -0.670", "Si#4": "1.055 -0.758 1.251"}, "largest_force_left_eV/Å": 0.008}, "electrons_in_r²SCAN": {"net_spin_μB": 1, "moments_in_the_atoms'_spheres_μB": {"C#1": 0.47}, "least_gap_within_one_spin_at_the_k_point_eV": 4.01, "energies_of_other_net_spins_above_it_unrelaxed_eV": {"3 μB": 7.11}}, "top_of_the_host's_phonon_bands_in_r²SCAN": "1226 cm⁻¹, from the force constants of a perfect cell of 144 sites. Those lack the long-range field of the longest longitudinal optical waves, which may lie higher, or in a gap. Without that field a gap among the optical bands can also close, and a mode in it then isn't listed.", "local_modes": [{"r²SCAN_wavenumber_cm⁻¹": 3182, "degeneracy": 1, "lies": "160% above the host's phonon bands", "motion": "It mainly stretches C#1–H#2.", "shares_of_its_kinetic_energy": {"H#2": 0.93, "C#1": 0.07}, "moves_for_a_longest_of_1": {"C#1": "-0.02 -0.07 0.02", "H#2": "0.28 0.92 -0.26"}, "changes_of_bonds_with_those_moves": {"C#1–H#2": 1.08}, "direction_of_H#2's_move": "75° from the c axis", "isotopes_in_r²SCAN": [{"change": "D in place of H at H#2", "wavenumber_cm⁻¹": 2334, "shift_cm⁻¹": -847.9, "ratio_of_H's_to_D's": 1.363}, {"change": "¹³C in place of ¹²C at C#1", "wavenumber_cm⁻¹": 3173, "shift_cm⁻¹": -9.0}], "anharmonic_in_r²SCAN": {"fundamental_cm⁻¹": 3074, "change_from_the_harmonic_%": -3.4, "first_overtone_cm⁻¹": 6041, "fundamental_with_D_cm⁻¹": 2275, "ratio_of_H's_to_D's": 1.351, "change_in_C#1–H#2_in_Å_and_energy_in_eV": ["-0.272 2.235", "-0.136 0.415", "0.000 0.000", "0.136 0.251", "0.272 0.802", "0.408 1.466"]}, "by_method_cm⁻¹": {"r²SCAN": 3182, "HSE06": 3212, "PBEsol": 3082, "RPBE": 3160}, "methods'_range_as_%_of_their_mean": 4.1}, {"r²SCAN_wavenumber_cm⁻¹": 922, "degeneracy": 1, "lies": "in the gap between the host's phonon bands, from 861 to 1062 cm⁻¹", "motion": "H#2 moves across its bond to C#1: a bend, or wag.", "shares_of_its_kinetic_energy": {"H#2": 0.55, "C#1": 0.2, "Si#3": 0.1, "Si#4": 0.1}, "moves_for_a_longest_of_1": {"C#1": "0.14 -0.01 0.10", "H#2": "0.82 -0.09 0.56", "Si#3": "-0.07 -0.05 -0.01", "Si#4": "-0.03 0.06 -0.05"}, "changes_of_bonds_with_those_moves": {"C#1–Si#3": 0.24, "C#1–Si#4": -0.23}, "direction_of_H#2's_move": "56° from the c axis", "isotopes_in_r²SCAN": [{"change": "D in place of H at H#2", "no_value": "It then mixes with other modes, or no longer counts as local."}, {"change": "¹³C in place of ¹²C at C#1", "wavenumber_cm⁻¹": 913, "shift_cm⁻¹": -8.2}], "by_method_cm⁻¹": {"r²SCAN": 922, "HSE06": 924, "PBEsol": 888, "RPBE": 905}, "methods'_range_as_%_of_their_mean": 4.0}], "light_atoms_in_r²SCAN": [{"atom": "H#2", "neighbours_Å": {"C#1": 1.086}, "principal_axes": [{"axis": "-0.28 -0.92 0.27", "force_constant_eV/Å²": 34.9, "own_wavenumber_cm⁻¹": 3067, "quartiles_cm⁻¹": [3180, 3180, 3180]}, {"axis": "-0.82 0.09 -0.56", "force_constant_eV/Å²": 3.47, "own_wavenumber_cm⁻¹": 968, "quartiles_cm⁻¹": [920, 920, 1120]}, {"axis": "-0.50 0.38 0.78", "force_constant_eV/Å²": 0.73, "own_wavenumber_cm⁻¹": 443, "quartiles_cm⁻¹": [340, 410, 530]}], "harmonic_zero_point_energy_saved_by_D_meV": 79}, {"atom": "C#1", "neighbours_Å": {"H#2": 1.086, "Si#3": 1.802, "Si#4": 1.804}, "principal_axes": [{"axis": "-0.32 -0.91 0.27", "force_constant_eV/Å²": 45.7, "own_wavenumber_cm⁻¹": 1018, "quartiles_cm⁻¹": [440, 560, 730]}, {"axis": "0.80 -0.11 0.59", "force_constant_eV/Å²": 41.9, "own_wavenumber_cm⁻¹": 974, "quartiles_cm⁻¹": [920, 1120, 1120]}, {"axis": "-0.50 0.41 0.76", "force_constant_eV/Å²": 7.35, "own_wavenumber_cm⁻¹": 408, "quartiles_cm⁻¹": [220, 340, 530]}]}], "bonds_by_method_Å": {"C#1–H#2": {"r²SCAN": 1.086, "HSE06": 1.085, "PBEsol": 1.099, "RPBE": 1.088}}, "host_crystal": {"primitive_cell_Å": ["4.9192 0.0000 0.0000", "-2.4596 4.2602 0.0000", "0.0000 0.0000 5.4160"], "supercell_matrices": {"72 sites": [[-1, -2, -1], [1, 2, -1], [2, 0, -1]]}}, "run_times": ["r²SCAN relaxation, force constants and local modes, in VASP, in the small cell (73 atoms): 2,488 s on 16 vCPUs (AMD EPYC).", "HSE06 relaxation and displacements, in VASP, in the small cell (73 atoms): 2,589 s on 32 vCPUs (AMD EPYC).", "PBEsol relaxation and displacements, in VASP, in the small cell (73 atoms): 518 s on 16 vCPUs (Intel Xeon).", "RPBE relaxation and displacements, in VASP, in the small cell (73 atoms): 452 s on 16 vCPUs (AMD EPYC).", "r²SCAN single point at another spin, in VASP, in the small cell (73 atoms): 93 s on 16 vCPUs (AMD EPYC)."]}